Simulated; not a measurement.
{"formula": "Hf2Ni2Ir4B", "space_group": "I4/mmm", "property": "plasma frequency and Fermi velocity", "method": {"name": "r²SCAN", "program": "The DFT code and BoltzTraP2 26.3.1", "known_error": "In our tests on 28 metals, its plasma frequencies missed the measured ones by 13% in the median and were mostly too high, most of all in the magnets Fe and FeSn, at 1.7 and 2.6 times the measured."}, "notes": ["BoltzTraP2 interpolated the bands from 150 irreducible k-points. The sums over the Fermi surface are at 300 K, without spin–orbit coupling. The plasma frequency is Drude's, unscreened. All electrons are taken to have one mean free path λ, which isn't calculated. Correlations that make electrons heavier are left out.", "These are the figures of the magnetic order that is given, and can change much with that order."], "caution": "The crystal's structure or ground state is in some doubt; see the notes after the results.", "structure": {"cell": {"a": 5.673, "c": 7.694}, "sites": [["Hf", "4d", 0, 0.5, 0.25], ["Ni", "4e", 0, 0, 0.2596], ["Ir", "8h", 0.2572, 0.2572, 0], ["B", "2a", 0, 0, 0]], "relaxed_in": "r²SCAN", "starting_structure": "a guess, made by putting other elements into another crystal's structure, and relaxing or resizing it with learned potentials"}, "values": {"plasma_frequency_eV": 2.81, "rms_fermi_velocity_1e5_m_per_s": 3.23, "resistivity_times_mean_free_path_1e-16_ohm_m2": 21.3, "lowest_plasma_frequency_eV": 2.11, "highest_plasma_frequency_eV": 3.1, "resistivity_times_mean_free_path_along_best_axis_1e-16_ohm_m2": 18.2, "resistivity_times_mean_free_path_along_worst_axis_1e-16_ohm_m2": 32.4}, "ground_state": {"method": "r²SCAN", "program": "dft", "energy_above_hull_meV_per_atom": 0, "magnetic_order": "antiferromagnetic", "kind_of_order_is_decided_in_this_method": false}, "notes_on_the_results": {"notes": ["The plasma frequency is 3.10 eV in the ab plane and 2.11 along c, with a root mean square of 2.81. On their own k-mesh, these sums have 0.40 states per eV and atom at the Fermi level.", "The resistivity times λ is 18.2 × 10⁻¹⁶ Ω m² in the ab plane and 32.4 along c, with a harmonic mean of 21.3.", "The remaining notes are on the crystal's structure and ground state.", "The magnetic order is undecided, since the lowest states are too close to rank with confidence. DFT often gives a metal weak moments that the real one lacks, so this one's may not be real."]}, "run_times": {"this_property": ["r²SCAN single point with band energies, 3 runs (9 atoms, 9×9×9 k-mesh, spin-polarised): from 22 s (bands at 66 k-points) to 40 s (bands at 320 k-points) on 16 vCPUs (AMD EPYC), summing to 87 s.", "BoltzTraP2, band interpolation and Boltzmann transport, 2 runs (9 atoms, 20 bands): 7 s (150 irreducible k-points) and 8 s (66 irreducible k-points) on 4 vCPUs (AMD EPYC).", "Together these used 24 vCPU-minutes."]}}